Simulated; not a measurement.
{"formula": "NaLuMo2O8", "space_group": "I-4", "property": "orbital make-up of the electronic states", "method": {"name": "r²SCAN, with Löwdin's projections of the states", "program": "our DFT code", "known_error": "In our tests on 61 crystals, our DFT code and VASP agreed within 0.05 eV on a centre and 1 point on a share nine times in ten, but another choice of orbitals often changes a share by 10 to 60% of itself, and typically moves a centre by 0.1 eV, or by 0.3 for an early metal's d and 0.7 for a metal's p."}, "notes": ["Our DFT code projects the states on free atoms' orbitals, made orthogonal by Löwdin's method, and our own script averages over energy, so counts and shares are approximate.", "A shell's centre is the mean energy of the middle 80% of its filled states, over all its element's atoms, and its marks are the means around their 10% and 90% points. Its count includes its share of the bonds, so a formally empty shell has one too.", "What a shell has below the lowest energy that is counted, as in the 2s bands of N, O and F, is left out, so its count can be short.", "Energies are from the valence-band top, and states are counted down to −12 eV. A shell may have gaps between its marks, so its centre is a mean and needn't be a level. Weight in a distant band can pull a mark far out, and the centre too.", "The shares of the highest filled and the lowest empty state are means over any states that are degenerate with them. Those within 0.3 eV can differ, since a flatter band nearby can outweigh that state.", "The rest of the states lies in shells that aren't named, such as most elements' outer s, or in no orbital, as between the atoms. Most metals' empty p shells aren't projected on, so their neighbours' counts and shares take in part of that weight.", "The d shell of Lu is wide enough to take in part of the neighbours' states, so its weight in the filled states can be too high.", "r²SCAN puts Lu's filled 4f levels too high, so their centre is too shallow.", "These states are calculated without spin–orbit coupling, which would split Lu 4f.", "The remaining notes are on the crystal's structure and ground state.", "In a wide-gap oxide of Ti, V, Nb, Ta, Mo or W, the gap in r²SCAN is typically 0 to 15% below the measured edge of absorption, by our tests."], "values": {"filled_shells": {"Lu 5d": {"electrons_per_atom": 1.1, "centre_eV": -3.14, "lower_mark_eV": -4.8, "upper_mark_eV": -1.0}, "Lu 4f": {"electrons_per_atom": 14.0, "centre_eV": -2.0, "lower_mark_eV": -2.4, "upper_mark_eV": -1.6}, "Mo 4d": {"electrons_per_atom": 3.4, "centre_eV": -3.97, "lower_mark_eV": -4.9, "upper_mark_eV": -2.4}, "O 2p": {"electrons_per_atom": 4.8, "centre_eV": -2.2, "lower_mark_eV": -4.5, "upper_mark_eV": -0.4}}, "shares_within_0.3_eV_of_the_valence_band_top_percent": {"O 2p": 96, "Lu 4f": 1, "Mo 4d": 1, "Lu 5d": 1, "the rest": 2}, "shares_within_0.3_eV_of_the_conduction_band_bottom_percent": {"Mo 4d": 60, "O 2p": 27, "Lu 5d": 6, "the rest": 7}, "shares_of_the_highest_filled_state_percent": {"O 2p": 98, "Lu 4f": 1, "the rest": 1}, "shares_of_the_lowest_empty_state_percent": {"Mo 4d": 60, "O 2p": 23, "Lu 5d": 6, "the rest": 10}}, "structure": {"cell": {"a": 5.133, "c": 11.15}, "sites": [["Na", "2a", 0, 0, 0], ["Lu", "2c", 0, 0.5, 0.25], ["Mo", "2b", 0, 0, 0.5], ["Mo", "2d", 0, 0.5, 0.75], ["O", "8g", 0.1477, 0.2454, 0.4102], ["O", "8g", 0.1663, 0.747, 0.8314]], "relaxed_in": "r²SCAN", "starting_structure": "a guess, made by putting other elements into another crystal's structure, and relaxing or resizing it with learned potentials"}, "ground_state": {"method": "r²SCAN", "program": "our DFT code", "energy_above_hull_meV_per_atom": 0, "magnetic_order": "none"}, "run_times": {"this_property": ["Our DFT code, r²SCAN single point with density of states (12 atoms, 6×6×6 k-mesh, 12×12×12 k-mesh for the density of states): 17 s on 16 vCPUs (AMD EPYC)."]}}